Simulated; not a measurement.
{"series": "The size of a vacancy of As in crystals with a gap, at the charge +1", "what_changes": "the host", "about": "These values are gathered from the members' own records, and the series may have further members that aren't given here. A pair of members is compared in the methods that have both. The methods disagree on it if two put it in opposite orders, each by more than any stated margin, and it's otherwise too close to tell if one is within that margin. Signs are counted likewise. A percentage is null where the mean size is within the margin. Agreement between methods doesn't show that they're right.", "quantities": [{"quantity": "the relaxation volume with the Fermi level tied to the conduction band's edge, in Å³", "methods_and_checks": ["Plane-wave PAW DFT, from supercells' stresses, with each method on its own lattice. Against measurements, and as a share of their mean size, HSE06 missed the volumes of 12 dopants in Si, Ge, GaAs and diamond by 20% on average, the pressure shifts of 16 levels in Si, Ge, GaAs and InP by 19%, and the traceless dipoles of 6 defects in Si and diamond by 26%, with every clear sign right. Most of those levels' shifts are largely the band's own. No other host was checked, and so no oxide or nitride."], "members": [{"member": "In0.5Ga0.5As ordered in (001) planes", "HSE06": 8.7, "DD-r²SCAN": 7.3, "r²SCAN": 6.6}, {"member": "zinc-blende AlAs", "HSE06": -15.1, "DD-r²SCAN": -13.9, "r²SCAN": -14.1}, {"member": "zinc-blende BAs", "note": "The search met a lower arrangement of the same atoms, as another defect or with the host rebuilt, so this one is only metastable.", "HSE06": -2.3, "DD-r²SCAN": -2.3, "r²SCAN": -2.3}, {"member": "zinc-blende GaAs", "HSE06": 11.9, "DD-r²SCAN": 11.1, "r²SCAN": 10.4}], "agreement": {"margin": 0.7, "all methods": {"on_each_member's_sign": {"agree": 4, "disagree": 0}, "on_each_pair's_order": {"agree": 6, "disagree": 0}}, "DD-r²SCAN against HSE06": {"on_each_member's_sign": {"agree": 4, "disagree": 0}, "on_each_pair's_order": {"agree": 6, "disagree": 0}, "mean_difference": -0.25, "mean_absolute_difference_as_percent_of_the_mean_size": 8.9, "mean_absolute_difference_in_changes_between_members_as_percent_of_their_mean_size": 9.3}, "r²SCAN against HSE06": {"on_each_member's_sign": {"agree": 4, "disagree": 0}, "on_each_pair's_order": {"agree": 6, "disagree": 0}, "mean_difference": -0.65, "mean_absolute_difference_as_percent_of_the_mean_size": 12.1, "mean_absolute_difference_in_changes_between_members_as_percent_of_their_mean_size": 11.7}}}]}